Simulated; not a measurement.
{"series": "The ideal strength of D0₂₂ crystals in biaxial tension in (1 0 0)", "what_changes": "the crystal", "about": "These values are gathered from the members' own records, and the series may have further members that aren't given here. A pair of members is compared in the methods that have both. The methods disagree on it if two put it in opposite orders, each by more than any stated margin, and it's otherwise too close to tell if one is within that margin. Signs are counted likewise. A percentage is null where the mean size is within the margin. Agreement between methods doesn't show that they're right.", "quantities": [{"quantity": "the peak stress, in GPa", "methods_and_checks": ["The ideal strength is the first peak of the true stress against the engineering strain, along a path that keeps the cell's periodicity and the symmetry that the load leaves. It is an upper bound for a crystal with no defects, and real ones usually fail far below it. Each functional followed its own path in VASP 6.6.1 (a patched build). Values of this sort haven't been checked against measurements."], "members": [{"member": "D0₂₂ NbAl3", "note": "In r²SCAN the path becomes unstable at about 9.6% strain and 17.0 GPa, which is 96% of its highest stress, by a soft phonon at q = (0.5, 0.5, 0). Beyond that the crystal would leave this path. It may fail there, or turn into a less symmetric form that carries more, which wasn't followed.", "r2SCAN": 17.8, "PBEsol": 16.3, "RPBE": 15.1}, {"member": "D0₂₂ TaAl3", "note": "In r²SCAN the path becomes unstable at about 8.3% strain and 15.9 GPa, which is 95% of its highest stress, by a soft phonon at q = (0.5, 0.5, 0). Beyond that the crystal would leave this path. It may fail there, or turn into a less symmetric form that carries more, which wasn't followed.", "r2SCAN": 16.7, "PBEsol": 15.1, "RPBE": 13.9}], "agreement": {"margin": 0.2, "all methods": {"on_each_member's_sign": {"agree": 2, "disagree": 0}, "on_each_pair's_order": {"agree": 1, "disagree": 0}}, "PBEsol against r2SCAN": {"on_each_member's_sign": {"agree": 2, "disagree": 0}, "on_each_pair's_order": {"agree": 1, "disagree": 0}, "mean_difference": -1.55, "mean_absolute_difference_as_percent_of_the_mean_size": 9.0, "mean_absolute_difference_in_changes_between_members_as_percent_of_their_mean_size": 9.1}, "RPBE against r2SCAN": {"on_each_member's_sign": {"agree": 2, "disagree": 0}, "on_each_pair's_order": {"agree": 1, "disagree": 0}, "mean_difference": -2.75, "mean_absolute_difference_as_percent_of_the_mean_size": 15.9, "mean_absolute_difference_in_changes_between_members_as_percent_of_their_mean_size": 9.1}}}, {"quantity": "the strain at the peak, in per cent", "methods_and_checks": ["The ideal strength is the first peak of the true stress against the engineering strain, along a path that keeps the cell's periodicity and the symmetry that the load leaves. It is an upper bound for a crystal with no defects, and real ones usually fail far below it. Each functional followed its own path in VASP 6.6.1 (a patched build). Values of this sort haven't been checked against measurements."], "members": [{"member": "D0₂₂ NbAl3", "note": "In r²SCAN the path becomes unstable at about 9.6% strain and 17.0 GPa, which is 96% of its highest stress, by a soft phonon at q = (0.5, 0.5, 0). Beyond that the crystal would leave this path. It may fail there, or turn into a less symmetric form that carries more, which wasn't followed.", "r2SCAN": 11.0, "PBEsol": 11.0, "RPBE": 11.0}, {"member": "D0₂₂ TaAl3", "note": "In r²SCAN the path becomes unstable at about 8.3% strain and 15.9 GPa, which is 95% of its highest stress, by a soft phonon at q = (0.5, 0.5, 0). Beyond that the crystal would leave this path. It may fail there, or turn into a less symmetric form that carries more, which wasn't followed.", "r2SCAN": 10.0, "PBEsol": 10.0, "RPBE": 10.0}], "agreement": {"margin": 2.0, "all methods": {"on_each_member's_sign": {"agree": 2, "disagree": 0}, "on_each_pair's_order": {"agree": 0, "disagree": 0, "too_close_to_tell": 1}}, "PBEsol against r2SCAN": {"on_each_member's_sign": {"agree": 2, "disagree": 0}, "on_each_pair's_order": {"agree": 0, "disagree": 0, "too_close_to_tell": 1}, "mean_difference": 0.0, "mean_absolute_difference_as_percent_of_the_mean_size": 0.0, "mean_absolute_difference_in_changes_between_members_as_percent_of_their_mean_size": null}, "RPBE against r2SCAN": {"on_each_member's_sign": {"agree": 2, "disagree": 0}, "on_each_pair's_order": {"agree": 0, "disagree": 0, "too_close_to_tell": 1}, "mean_difference": 0.0, "mean_absolute_difference_as_percent_of_the_mean_size": 0.0, "mean_absolute_difference_in_changes_between_members_as_percent_of_their_mean_size": null}}}]}